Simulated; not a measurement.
{"property": "segregation of a dopant, solute or vacancy to a planar fault", "host": "Pt", "host_structure": "fcc", "fault": "top of the slip by 1/6[1 1 -2] on (1 1 1)", "guest": "Ga on a site of Pt", "series": ["Guests on sites of Pt at the top of the slip by 1/6[1 1 -2] on (1 1 1) in fcc Pt"], "definition": "A segregation energy is that of the cell with the guest at a site, less that with it at the reference, 10.3 Å from the fault's middle. A negative one means that the fault binds the guest. The crystal has slipped by 0.88 of the vector, where its energy is highest, so a negative one lowers the barrier to slip.", "method": "r²SCAN, with plane waves and PAW, in a fixed periodic cell of 120 sites, in which the faults lie 23 Å apart and the guest 9.7 Å from its images. The learned potential PET-MAD, which knows no charge, relaxed 15 starts, with the guest or its neighbours pushed off each site. r²SCAN relaxed every atom, from each ideal site, keeping each start's symmetry, with each atomic plane's centre held sideways. The plane waves faded out smoothly about a cutoff of 570 eV, with Gaussian smearing of 0.2 eV, and energies are taken to zero width. It was relaxed on 4×4×1 k-points, and its energy is on 7×7×2. The DFT code's search for lower electronic states ran on each final structure, on the coarser mesh, and included magnetic ones. PBEsol and RPBE repeated the main sites as single points on r²SCAN's structures, at 330 and 330 eV. The structures were scaled by 0.994 for PBEsol and 1.013 for RPBE, which brings the pure host to that functional's own volume. There is no spin–orbit coupling, and no vibration or temperature. Neighbours are listed out to 3.40 Å, or to 1.22 times the nearest one's distance if that is more.", "known_errors": "These segregation energies haven't been checked against measurements. Wider or longer cells, or denser k-meshes, moved the energies of ten substitutional solutes in nonmagnetic elemental metals by 0.005 eV (5%) on average, and at most by 0.02. Larger cells weren't tried in compounds. A search with three times the starts and no symmetry changed one of 13 cases drawn at random, none of them an interstitial, by over 0.01 eV. That was Ni in TiN, by 0.06, which can leave its site in several directions. A metal's expansion is an estimate, corrected by the finer mesh's stress and a guessed stiffness, and can differ by 0.05 Å from its relaxed structure's.", "segregation_energy_on_the_site_nearest_the_fault's_middle_eV": {"r2SCAN": 0.004, "PBEsol": -0.023, "RPBE": -0.018}, "agreement": "A method is within 0.01 of zero, so the sign is unsure. They span 0.027, or 180% of their mean size.", "lowest_site_near_the_fault": {"height_ang": -3.47, "segregation_energy_eV": {"r2SCAN": -0.034, "PBEsol": -0.041, "RPBE": -0.036}}, "sites": [{"height_ang": -1.17, "segregation_energy_eV": {"r2SCAN": 0.004, "PBEsol": -0.023, "RPBE": -0.018}, "r2SCAN": {"without_the_guest": {"neighbours_ang": "8 Pt at 2.787, 3 Pt at 2.806, 1 Pt at 2.950", "bader_charge_e": -0.01}, "neighbours_ang": "2 Pt at 2.718, 2 Pt at 2.740, 1 Pt at 2.752, 1 Pt at 2.758, 1 Pt at 2.766, 2 Pt at 2.774, 1 Pt at 2.778, 1 Pt at 2.783, 1 Pt at 2.912", "move_off_the_site_ang": 0.04, "bader_charge_e": 1.01, "segregation_on_the_coarser_mesh_eV": 0.017}}, {"height_ang": -3.47, "segregation_energy_eV": {"r2SCAN": -0.034, "PBEsol": -0.041, "RPBE": -0.036}, "r2SCAN": {"without_the_guest": {"neighbours_ang": "3 Pt at 2.782, 6 Pt at 2.787, 3 Pt at 2.806", "bader_charge_e": 0.01}, "neighbours_ang": "2 Pt at 2.737, 3 Pt at 2.747, 4 Pt at 2.761, 2 Pt at 2.768, 1 Pt at 2.775", "move_off_the_site_ang": 0.05, "bader_charge_e": 1.04, "segregation_on_the_coarser_mesh_eV": -0.028}}, {"height_ang": -5.74, "segregation_energy_eV": {"r2SCAN": -0.018}, "r2SCAN": {"without_the_guest": {"neighbours_ang": "6 Pt at 2.784, 6 Pt at 2.787", "bader_charge_e": 0.0}, "neighbours_ang": "3 Pt at 2.734, 3 Pt at 2.744, 6 Pt at 2.756", "move_off_the_site_ang": 0.0, "bader_charge_e": 1.04, "segregation_on_the_coarser_mesh_eV": -0.022}}, {"height_ang": -8.01, "segregation_energy_eV": {"r2SCAN": -0.006}, "r2SCAN": {"without_the_guest": {"neighbours_ang": "12 Pt at 2.786", "bader_charge_e": 0.0}, "neighbours_ang": "4 Pt at 2.741, 2 Pt at 2.745, 4 Pt at 2.754, 2 Pt at 2.759", "move_off_the_site_ang": 0.01, "bader_charge_e": 1.04, "segregation_on_the_coarser_mesh_eV": -0.011}}, {"height_ang": -10.29, "role": "the reference", "stands_at_eV": 0.0, "r2SCAN": {"without_the_guest": {"neighbours_ang": "12 Pt at 2.787", "bader_charge_e": 0.0}, "neighbours_ang": "6 Pt at 2.745, 6 Pt at 2.756", "move_off_the_site_ang": 0.0, "bader_charge_e": 1.03}}], "change_in_the_fault's_energy_for_each_percent_of_those_sites_mJ_per_m2": {"about": "It's an estimate for dilute guests spread at random, with no segregation. One part sums the energies on the 6 atomic planes of Pt nearest the fault, and is uncertain by about 0.9, from the reference alone. The other is from the fault's own stress, as each per cent changes the lattice by −0.029%, taken as alike along all axes.", "r2SCAN": -3.6, "its_parts": {"from_the_sites": -2.3, "from_the_lattice": -1.3}}, "relaxation_volume_at_the_reference_from_the_cell's_pressure_r2SCAN_ang3": -1.4, "clean_fault_r2SCAN": {"energy_mJ_per_m2": 338, "expansion_along_the_normal_ang": 0.09, "volume_for_each_site_ang3": 15.37}, "perfect_crystal_r2SCAN": {"space_group": "Fm-3m (225)", "unstrained_cell_to_which_the_indices_refer": {"a_ang": 3.942, "b_ang": 3.942, "c_ang": 3.942, "alpha": 90.0, "beta": 90.0, "gamma": 90.0}, "bulk_modulus_at_fixed_shape_and_sites_GPa": 271}, "structures_r2SCAN": {"about": "The atoms are those nearest the guest, in Å from it, with z along the fault's normal.", "cell_ang": [[8.361, -4.827, 0.0], [0.0, 9.655, 0.0], [-0.167, 1.513, 22.847]], "at_a_height_of_-1.17_ang": ["Ga 0.000 0.000 0.000", "Pt 1.243 -0.885 2.249", "Pt -0.142 1.514 2.254", "Pt -2.740 0.016 -0.030", "Pt -1.350 -2.385 -0.032", "Pt -1.375 2.384 -0.033", "Pt 1.381 -2.387 -0.038", "Pt 1.401 2.385 -0.023", "Pt -1.361 -0.790 -2.283", "Pt 2.773 0.015 -0.026", "Pt 0.016 1.592 -2.276", "Pt 1.390 -0.789 -2.278", "Pt -1.556 -0.903 2.290", "Pt 2.652 1.528 2.308", "Pt -2.796 1.625 -2.331", "Pt 0.012 -3.241 -2.332", "Pt 2.824 1.627 -2.325", "Pt -2.952 1.515 2.302", "Pt -0.159 -3.320 2.301", "Pt -0.148 -0.091 4.576", "Pt 1.242 3.933 2.303", "Pt 4.028 -0.897 2.301", "Pt -4.150 -2.400 -0.038", "Pt -1.550 3.914 2.299", "Pt 2.619 -3.304 2.295", "Pt 0.012 4.817 -0.037", "Pt -4.151 -0.787 -2.332", "Pt -2.754 -3.207 -2.332", "Pt -4.179 2.423 -0.040", "Pt -1.386 4.006 -2.332"], "at_the_reference": ["Ga 0.000 0.000 0.000", "Pt -0.001 1.586 -2.237", "Pt 1.374 0.791 2.241", "Pt 1.375 -0.796 -2.238", "Pt -1.376 -0.796 -2.238", "Pt -1.376 0.791 2.241", "Pt -0.001 -1.590 2.240", "Pt 1.377 2.386 0.003", "Pt 2.755 -0.002 0.001", "Pt -1.378 2.385 0.004", "Pt -2.756 -0.002 0.002", "Pt 1.377 -2.389 0.001", "Pt -1.379 -2.389 0.001", "Pt 2.806 1.620 -2.273", "Pt -2.807 1.620 -2.273", "Pt -0.001 -3.244 -2.273", "Pt 0.000 3.241 2.277", "Pt 2.807 -1.623 2.276", "Pt -2.809 -1.623 2.277", "Pt 1.393 0.804 -4.525", "Pt 1.392 -0.807 4.525", "Pt -1.394 0.803 -4.524", "Pt -0.001 1.608 4.526", "Pt -1.394 -0.807 4.525", "Pt -0.001 -1.611 -4.525", "Pt -1.399 4.000 -2.268", "Pt 4.163 0.789 2.270", "Pt 2.766 3.211 2.271", "Pt 4.164 -0.792 -2.268", "Pt -2.768 -3.213 -2.268"]}, "run_times": ["r²SCAN relaxation of the perfect crystal, in the DFT code (1 atoms): 16 s on 8 vCPUs (AMD EPYC).", "r²SCAN single points of the perfect crystal, in the DFT code (10 atoms): 279 s on 8 vCPUs (AMD EPYC).", "r²SCAN relaxations and single points along a slip, in the DFT code, 2 runs (10 atoms): 552 to 7,448 s each on 16 vCPUs (Intel Xeon, Intel Xeon 6975P-C).", "a search of a guest's sites and forms on the learned potential PET-MAD (120 atoms): 87 s on 16 vCPUs (AMD EPYC).", "r²SCAN runs of the wide cell without a guest, in the DFT code, 2 runs (120 atoms): 362 to 2,115 s each on 16 vCPUs (Intel Xeon, Intel Xeon 6975P-C).", "r²SCAN relaxation and single point of a guest at one site, in the DFT code, 4 runs (120 atoms): 89 to 96 s each on one H100.", "r²SCAN relaxation and single point of a guest at one site, in the DFT code (120 atoms): 2,923 s on 32 vCPUs (Intel Xeon).", "PBEsol search for the perfect crystal's volume, in the DFT code (1 atoms): 5 s on 8 vCPUs (AMD EPYC).", "PBEsol single points on r²SCAN's structures, in the DFT code, 3 runs (120 atoms): 900 to 2,208 s each on 16 vCPUs (AMD EPYC 9755, Intel Xeon, Intel Xeon 6975P-C).", "RPBE search for the perfect crystal's volume, in the DFT code (1 atoms): 5 s on 8 vCPUs (AMD EPYC).", "RPBE single points on r²SCAN's structures, in the DFT code, 3 runs (120 atoms): 1,093 to 1,141 s each on 16 vCPUs (AMD EPYC 9755)."]}